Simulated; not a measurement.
{"material": "P-3m1 GeSb₄Te₇(0001) on P-3m1 Ge₂As₂Te₅(0001)", "family": "junctions of semiconductors and insulators", "design": {"substrate": "Ge2As2Te5", "film": "GeSb4Te7", "fit": 1}, "method": "Our DFT code. r²SCAN+rVV10 with PAW at 480 eV and a dipole correction, on two stoichiometric slabs that meet at one interface, in vacuum. A metal's slab is about 12 Å thick, and another's about 18 to 22 Å, or less in the densest crystals. The learned potential PET-MAD, with D3, thins the strained film, relaxes each slab's far face, and searches the placings of a few stored endings. It moves a magnetic metal, and some other magnets, only as a whole, and those thin as a usual metal does. For up to three pairs of endings, DFT then relaxes up to 6 Å on each side of the interface, with the rest of the film rigid, and the same atoms of each slab alone. The values are those of the pair with the highest work of separation less the cost of its two cuts, which is the potential's less what the bare slabs gain in DFT. Band edges are the unstrained bulk crystals' in HSE06, plus spin–orbit shifts from r²SCAN in VASP where an element is as heavy as Cu (in a magnet, only with Se, Br, Te or I). They are lined up by the atoms' potentials in each slab's middle, and followed to the interface along any field there. Where a metal's carriers enter r²SCAN's own bands, they are read just behind the relaxed atoms. The crystals were relaxed once beforehand in VASP's r²SCAN+rVV10, and PET-MAD ranked their faces.", "check_against_measurements": {"summary": "The valence offsets were compared with published measurements on 103 pairs, whatever face was measured, and the conduction offsets on 40, many of them derived from measured gaps. They were 0.91 and 0.93 eV off (root mean square). Half of the valence offsets were within 0.38 eV, but 19 missed by over 1 eV, and the worst by 3.9 eV. Sorted afterwards, those with a face that is said to be made neutral by a partly filled plane, or with a warning of a field, did no better than predicting no change, and those with a gap of over 6 eV were about 1.2 eV off. The work and the dipole are unchecked. About a fifth of the library was added after this comparison: most of its magnets, ordered alloys and semimetals, every crystal of over 24 atoms, and those with Pr, Nd or a noble gas.", "properties": {"valence offset": {"bar": "missed, with a mean error in a change of 0.92 eV, against a bar of 0.35 and 1.76 for predicting no change", "least_change_taken_as_resolved": "0.95 eV"}, "conduction offset": {"bar": "missed, with a mean error in a change of 0.70 eV, against a bar of 0.35 and 1.42 for predicting no change", "least_change_taken_as_resolved": "0.95 eV"}}}, "no_result": "The band edges of bulk GeSb₄Te₇ couldn't be calculated, so no DFT was run on the interface. The electrons did not reach self-consistency.", "run_times": ["structure search with the learned potential PET-MAD and D3 (30 atoms): 101 s on 16 vCPUs (AMD EPYC).", "r²SCAN+rVV10 potentials and edges of a bulk crystal in our DFT code, 2 runs (9 to 12 atoms): 10 to 17 s each on 16 vCPUs (AMD EPYC, Intel Xeon).", "HSE06 band edges of a bulk crystal in our DFT code, 2 runs (9 to 12 atoms): 16 to 36 s each on 16 vCPUs (AMD EPYC, Intel Xeon)."]}